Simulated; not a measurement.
{"formula": "PtGa8O8", "space_group": "Fm-3m", "property": "effective masses", "method": {"name": "r²SCAN without spin–orbit coupling or phonons, as the bare bands' conductivity masses, averaged over each edge's carriers at 300 K", "program": "The DFT code and BoltzTraP2 26.3.1"}, "notes": ["The distance to the next band is the least at one k-point, among the states within 0.1 eV of the edge.", "Spin–orbit coupling on its heavy atoms can change the masses markedly.", "Spin–orbit coupling splits a degenerate valence top, and in our tests on nine cubic crystals made the holes' density-of-states mass 1.8 times lighter.", "The remaining notes are on the crystal's structure and ground state.", "In our tests on compounds of Rh, Ir, Pd, Pt or Au with oxygen or a halogen, the gap in r²SCAN was typically 30 to 50% narrower than HSE06's, which may itself be too wide.", "With spin–orbit coupling a gap in r²SCAN is usually too narrow, so it needn't be nearer the real one than the gap without."], "caution": "Some of these results are doubtful; see the notes after them.", "values": {"electron_mass_mₑ": 0.23, "electron_density_of_states_mass_mₑ": 0.22, "effective_density_of_conduction_states_at_300_K_per_cm3": 2.6e+18, "conduction_bottom_at": "Γ", "distance_to_the_next_conduction_band_eV": 2.43, "hole_mass_mₑ": 3.6, "hole_density_of_states_mass_mₑ": 12, "effective_density_of_valence_states_at_300_K_per_cm3": 1e+21, "valence_top_at": "Γ", "distance_to_the_next_valence_band_eV": 0.0}, "structure": {"cell": {"a": 9.405}, "sites": [["Pt", "4a", 0, 0, 0], ["Ga", "8c", 0.25, 0.25, 0.25], ["Ga", "24e", 0.2573, 0, 0], ["O", "32f", 0.364, 0.364, 0.364]], "relaxed_in": "r²SCAN", "starting_structure": "a guess, made by putting other elements into another crystal's structure, and relaxing or resizing it with learned potentials"}, "ground_state": {"method": "r²SCAN", "program": "dft", "energy_above_hull_meV_per_atom": 1, "magnetic_order": "none"}, "notes_on_the_results": {"notes": ["Three bands meet at the valence top, to within 5 meV."], "on_the_method": {"known_error": "We have no test on bands as narrow as its holes', whose masses depend strongly on the functional, and whose real carriers often hop as small polarons."}}, "run_times": {"this_property": ["r²SCAN single point with band energies, 3 runs (17 atoms, 4×4×4 k-mesh): from 6 s (bands at 1 k-point) to 11 s (bands at 24 k-points) on 4 vCPUs (AMD EPYC), summing to 27 s.", "r²SCAN single point with band energies, 4 runs (17 atoms, 4×4×4 k-mesh): from 10 s (bands at 111 k-points) to 17 s (bands at 320 k-points) on 16 vCPUs (AMD EPYC), summing to 50 s.", "BoltzTraP2, band interpolation and Boltzmann transport (17 atoms, 4 bands, 234 irreducible k-points): 12 s on 4 vCPUs (AMD EPYC).", "Together these used 16 vCPU-minutes."]}}